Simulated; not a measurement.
{"material": "P-31m CaSb₂O₆(11-20) on I-42d CuBS₂(103)", "family": "junctions of semiconductors and insulators", "design": {"substrate": "CuBS2", "film": "CaSb2O6", "fit": 1}, "method": "One abrupt interface between two stoichiometric slabs in vacuum, at 0 K, with the film strained to the substrate. Indices are on the axes of each space group's standard setting. Each crystal was relaxed beforehand in r²SCAN+rVV10 in VASP. The learned potential PET-MAD ranked its faces and endings, and with D3 chose the arrangement, and but for magnetic metals and some other magnets set the film's thinning and inner displacements and each slab's far face, which DFT holds as they are. r²SCAN+rVV10 in our DFT code (PAW, 480 eV, dipole correction) relaxed up to 6 Å on each side of the interface, and the same atoms of each slab alone, for up to three pairs of endings. The values are those of the pair with the highest work of separation less the cost of its two cuts, which is the potential's less what the bare slabs gain in DFT. Band edges are those of the unstrained bulk crystals in HSE06, plus any spin–orbit shift from r²SCAN in VASP, lined up by the atoms' potentials in each slab's middle, and followed to the interface along any field there.", "check_against_measurements": {"summary": "The valence offsets were compared with published measurements on 103 pairs, whatever face was measured, and the conduction offsets on 40, many of them derived from measured gaps. They were 0.91 and 0.93 eV off (root mean square). Half of the valence offsets were within 0.38 eV, but 19 missed by over 1 eV, and the worst by 3.9 eV. Sorted afterwards, those with a face that is said to be made neutral by a partly filled plane, or with a warning of a field, did no better than predicting no change, and those with a gap of over 6 eV were about 1.2 eV off. The work and the dipole are unchecked. About a fifth of the library was added after this comparison: most of its magnets, ordered alloys and semimetals, every crystal of over 24 atoms, and those with Pr, Nd or a noble gas.", "properties": {"valence offset": {"bar": "missed, with a mean error in a change of 0.92 eV, against a bar of 0.35 and 1.76 for predicting no change", "least_change_taken_as_resolved": "0.95 eV"}, "conduction offset": {"bar": "missed, with a mean error in a change of 0.70 eV, against a bar of 0.35 and 1.42 for predicting no change", "least_change_taken_as_resolved": "0.95 eV"}}}, "known_limit": "Our DFT code often warns that a k-mesh, which is shifted off Γ, lacks the crystal's symmetry. For 107 bulk crystals with that warning, the HSE06 gaps were within 0.1 eV of VASP's. Its effect on the slabs is untested.", "warnings": ["Nothing tests how far the two crystals would react in time, or whether this interface could be grown. Other faces, endings or oxygen contents can give very different values."], "substrate": {"formula": "CuBS2", "space_group": "I-42d", "lattice_lengths_A": [4.974, 4.974, 9.012], "face": "(103)", "cells_in_the_ending": 1, "outer_planes_before_relaxing": "S, B at 0.5 Å, S at 0.8 Å, B at 1.1 Å", "on_the_relaxed_bare_face": "each element's outermost atom lies at a depth of 0.0 Å for S, 1.0 Å for B and 1.7 Å for Cu", "hse06_gap_eV": 2.74, "r2scan_rvv10_gap_without_spin_orbit_coupling_eV": 1.91, "spin_orbit_coupling_included": true, "bare_ionisation_energy_eV": 6.87, "bare_electron_affinity_eV": 4.14}, "film": {"formula": "CaSb2O6", "space_group": "P-31m", "lattice_lengths_A": [5.253, 5.253, 4.989], "face": "(11-20)", "cells_in_the_ending": 1, "outer_planes_before_relaxing": "O₃, CaSb₂ at 1.0 Å, O₃ at 1.8 Å, O₃ at 2.7 Å", "on_the_relaxed_bare_face": "each element's outermost atom lies at a depth of 0.0 Å for O, 1.0 Å for Sb and 1.0 Å for Ca", "note": "The lattice lengths are the unstrained crystal's, and the bare levels the strained film's.", "hse06_gap_eV": 4.8, "r2scan_rvv10_gap_without_spin_orbit_coupling_eV": 3.64, "spin_orbit_coupling_included": true, "bare_ionisation_energy_eV": 9.23, "bare_electron_affinity_eV": 4.43}, "fit": "2 cells of CaSb₂O₆(11-20) on 2 of CuBS₂(103), with [0001] along [010], in 86.7 Å² and 238 atoms; the film is strained by −0.3% and −4.2% in the plane and +2.1% along its normal", "values": {"valence_offset_eV": -3.39, "conduction_offset_eV": -1.33, "work_of_separation_J_per_m2": 1.19, "shortest_distance_across_A": 1.4, "interface_dipole_eV": -1.03, "alignment": "staggered (type II), with the lower conduction edge in CaSb₂O₆ and the higher valence edge in CuBS₂"}, "standard_errors": {}, "definitions": {"valence_offset_eV": "The film's valence edge less the substrate's.", "conduction_offset_eV": "The film's conduction edge less the substrate's.", "work_of_separation_J_per_m2": "The energy to part the interface into two relaxed slabs, with the film still strained.", "shortest_distance_across_A": "The shortest distance between an atom of the substrate and one of the film.", "interface_dipole_eV": "How far joining raises the film's levels against the substrate's, from where a common vacuum level puts them."}, "search": ["the learned potential PET-MAD, with D3's dispersion, relaxed 32 placings of 2 pairs of endings, and has a work of separation of 1.25 J/m² for this one", "CuBS₂ ends, before relaxing and in one cell of its face, in S, B at 0.5 Å, S at 0.8 Å, B at 1.1 Å", "CaSb₂O₆ ends, before relaxing and in one cell of its face, in O₃, CaSb₂ at 1.0 Å, O₃ at 1.8 Å, O₃ at 2.7 Å"], "other_endings": ["in the same DFT with CuBS₂ ending in Cu, S at 0.3 Å, CuS at 0.7 Å, B at 1.3 Å, which ranks 0.60 J/m² behind: valence offset −3.24 eV, conduction offset −1.17 eV, dipole −0.08 eV and work of separation 0.59 J/m², with a bare ionisation energy of 6.07 eV for CuBS₂ and O–Cu nearest across (its joined cell's furthest atom, of O, moved 0.77 Å)"], "bonding": "shortest distance across 1.40 Å (O–B, the film's atom first); contacts within 1.17 times their covalent radii and 0.7 Å of both atoms' shortest: O–B 3.5 per nm² at 1.40–1.45 Å, Sb–S 2.3 per nm² at 2.36–2.45 Å, Ca–S 2.3 per nm² at 2.80–2.97 Å", "structure": {"cell_A": [[4.974, 0.0, 0.0], [0.0, 17.433, 0.0], [0.0, 0.0, 50.4]], "symbols": "Cu S Cu S B S B S Cu S Cu S B S B S Cu S Cu S B S B S Cu S Cu S B S B S Cu S Cu S B S B S Cu S Cu S B S B S Cu S Cu S B S B S Cu S Cu S B S B S Cu S Cu S B S B S Cu S Cu S B S B S Cu S Cu S B S B S Cu S Cu S B S B S Cu S Cu S B S B S Cu S Cu S B S B S O O O Ca Sb Sb O O O O O O Ca Sb Sb O O O O O O Ca Sb Sb O O O O O O Ca Sb Sb O O O O O O Ca Sb Sb O O O O O O Ca Sb Sb O O O O O O Ca Sb Sb O O O O O O Ca Sb Sb O O O O O O Ca Sb Sb O O O O O O Ca Sb Sb O O O O O O Ca Sb Sb O O O O O O Ca Sb Sb O O O O O O Ca Sb Sb O O O O O O Ca Sb Sb O O O", "substrate_atoms": 112, "positions_from_the_learned_potential_A": [[2.61, 3.63, 7.22], [4.24, 2.29, 6.97], [2.89, 0.68, 7.73], [1.15, 7.35, 7.36], [0.38, 6.16, 8.41], [0.99, 4.41, 8.35], [4.93, 2.71, 8.68], [1.23, 1.28, 9.14], [2.37, 8.1, 9.17], [4.01, 6.52, 9.68], [2.5, 4.86, 9.97], [3.74, 2.97, 10.2], [2.47, 1.55, 10.63], [0.99, 8.63, 10.95], [4.97, 7.0, 11.31], [1.25, 5.57, 11.74], [0.0, 3.69, 11.93], [1.51, 2.05, 12.25], [0.0, 0.4, 12.57], [3.73, 7.25, 12.75], [2.49, 5.82, 13.21], [3.47, 4.18, 13.53], [2.49, 2.53, 13.85], [3.73, 1.11, 14.31], [0.0, 7.95, 14.5], [1.51, 6.31, 14.82], [0.0, 4.66, 15.14], [1.24, 2.79, 15.32], [0.0, 1.37, 15.78], [3.47, 8.43, 16.1], [2.49, 6.79, 16.43], [3.73, 5.37, 16.88], [2.49, 3.49, 17.07], [3.99, 1.85, 17.39], [2.49, 0.2, 17.71], [1.24, 7.04, 17.9], [0.0, 5.62, 18.35], [0.98, 3.98, 18.68], [4.95, 2.33, 18.99], [1.19, 0.9, 19.41], [2.5, 7.78, 19.63], [4.0, 6.13, 19.94], [2.48, 4.5, 20.33], [3.64, 2.57, 20.43], [2.38, 1.17, 20.88], [1.04, 8.22, 21.28], [0.0, 6.63, 21.54], [1.08, 5.08, 22.0], [4.67, 3.34, 22.28], [1.27, 1.68, 22.4], [4.89, 17.37, 22.76], [3.69, 6.71, 22.97], [2.65, 5.18, 22.92], [3.21, 3.76, 23.95], [2.05, 2.07, 24.11], [3.34, 0.65, 24.29], [0.12, 12.35, 7.22], [1.75, 11.01, 6.97], [0.4, 9.4, 7.73], [3.64, 16.06, 7.36], [2.86, 14.87, 8.41], [3.47, 13.13, 8.35], [2.45, 11.43, 8.68], [3.72, 10.0, 9.14], [4.85, 16.82, 9.17], [1.53, 15.23, 9.68], [0.01, 13.57, 9.97], [1.25, 11.69, 10.2], [4.96, 10.26, 10.63], [3.48, 17.34, 10.95], [2.48, 15.72, 11.31], [3.74, 14.28, 11.74], [2.49, 12.41, 11.93], [3.99, 10.76, 12.25], [2.49, 9.12, 12.57], [1.24, 15.96, 12.75], [0.0, 14.54, 13.21], [0.98, 12.89, 13.53], [0.0, 11.25, 13.85], [1.24, 9.82, 14.31], [2.49, 16.67, 14.5], [3.99, 15.02, 14.82], [2.49, 13.38, 15.14], [3.73, 11.5, 15.32], [2.49, 10.08, 15.78], [0.98, 17.15, 16.1], [0.0, 15.5, 16.43], [1.24, 14.08, 16.88], [0.0, 12.21, 17.07], [1.51, 10.56, 17.39], [0.0, 8.92, 17.71], [3.73, 15.76, 17.9], [2.49, 14.34, 18.35], [3.47, 12.69, 18.68], [2.51, 11.05, 19.0], [3.78, 9.64, 19.47], [4.96, 16.44, 19.65], [1.51, 14.8, 19.98], [4.96, 13.15, 20.31], [1.32, 11.31, 20.48], [0.09, 9.9, 20.96], [3.38, 16.96, 21.18], [2.46, 15.31, 21.63], [3.82, 13.98, 22.06], [2.75, 11.99, 22.13], [4.24, 10.37, 22.59], [2.64, 8.7, 22.8], [1.33, 15.65, 23.13], [0.12, 14.23, 23.59], [1.28, 12.67, 23.71], [0.44, 11.06, 24.26], [1.84, 9.72, 24.59], [3.34, 11.12, 43.43], [3.33, 5.39, 43.42], [3.13, 8.25, 43.23], [1.97, 3.89, 42.4], [4.1, 6.74, 42.43], [4.1, 9.76, 42.43], [0.38, 8.25, 41.99], [0.43, 5.56, 41.43], [0.44, 10.94, 41.42], [3.2, 6.71, 40.67], [3.2, 9.8, 40.67], [3.24, 3.89, 40.44], [1.77, 8.25, 39.75], [4.34, 11.12, 39.74], [4.34, 5.38, 39.74], [0.47, 3.89, 39.05], [0.45, 9.83, 38.72], [0.45, 6.67, 38.72], [3.23, 11.04, 38.06], [3.22, 5.47, 38.06], [3.21, 8.25, 37.77], [1.83, 3.9, 37.06], [4.31, 6.77, 37.06], [4.32, 9.74, 37.06], [0.44, 8.25, 36.35], [0.43, 5.47, 36.05], [0.43, 11.04, 36.05], [3.23, 6.68, 35.38], [3.22, 9.83, 35.38], [3.21, 3.9, 35.08], [1.83, 8.25, 34.38], [4.31, 11.13, 34.38], [4.32, 5.38, 34.38], [0.44, 3.89, 33.67], [0.43, 9.83, 33.37], [0.43, 6.68, 33.37], [3.23, 11.04, 32.7], [3.22, 5.47, 32.7], [3.21, 8.25, 32.4], [1.83, 3.9, 31.69], [4.31, 6.77, 31.69], [4.32, 9.74, 31.69], [0.44, 8.25, 30.99], [0.41, 5.46, 30.7], [0.39, 11.01, 30.58], [3.17, 6.66, 30.04], [3.14, 9.81, 30.07], [3.2, 3.84, 29.65], [1.73, 8.31, 29.06], [4.17, 11.05, 28.97], [4.27, 5.39, 29.05], [0.51, 3.96, 28.41], [0.08, 9.76, 27.78], [0.37, 6.76, 28.1], [2.81, 10.97, 27.49], [3.27, 5.44, 27.33], [2.97, 8.05, 27.09], [1.68, 12.64, 26.51], [4.4, 6.75, 26.37], [3.68, 9.7, 26.24], [4.65, 8.3, 25.24], [0.52, 5.55, 25.46], [4.6, 11.26, 25.35], [3.34, 2.4, 43.43], [3.33, 14.1, 43.42], [3.13, 16.97, 43.23], [1.97, 12.61, 42.4], [4.1, 15.46, 42.43], [4.1, 1.04, 42.43], [0.38, 16.97, 41.99], [0.43, 14.28, 41.43], [0.44, 2.23, 41.42], [3.2, 15.43, 40.67], [3.2, 1.08, 40.67], [3.24, 12.61, 40.44], [1.77, 16.97, 39.75], [4.34, 2.41, 39.74], [4.34, 14.1, 39.74], [0.47, 12.61, 39.05], [0.45, 1.12, 38.72], [0.45, 15.39, 38.72], [3.23, 2.32, 38.06], [3.22, 14.19, 38.06], [3.21, 16.97, 37.77], [1.83, 12.61, 37.06], [4.31, 15.49, 37.06], [4.32, 1.02, 37.06], [0.44, 16.97, 36.35], [0.43, 14.19, 36.05], [0.43, 2.32, 36.05], [3.23, 15.4, 35.38], [3.22, 1.11, 35.38], [3.21, 12.61, 35.08], [1.83, 16.97, 34.38], [4.31, 2.41, 34.38], [4.32, 14.09, 34.38], [0.44, 12.61, 33.67], [0.43, 1.11, 33.37], [0.43, 15.4, 33.37], [3.23, 2.32, 32.7], [3.22, 14.19, 32.7], [3.21, 16.97, 32.4], [1.83, 12.61, 31.69], [4.31, 15.49, 31.69], [4.32, 1.02, 31.69], [0.44, 16.97, 30.99], [0.4, 14.16, 30.65], [0.46, 2.29, 30.67], [3.22, 15.4, 30.0], [3.3, 1.08, 29.93], [3.11, 12.59, 29.68], [1.84, 16.96, 29.01], [4.4, 2.41, 28.97], [4.24, 14.05, 29.02], [0.25, 12.54, 28.22], [0.67, 1.23, 27.94], [0.48, 15.21, 27.94], [3.55, 2.45, 27.13], [3.15, 14.26, 27.29], [3.4, 17.1, 27.12], [1.76, 4.02, 26.54], [4.3, 15.58, 26.37], [4.68, 1.1, 26.2], [0.67, 16.85, 25.75], [4.46, 14.35, 24.88], [1.13, 2.22, 25.18]], "relaxed_positions_A": [[2.61, 3.63, 7.22], [4.24, 2.29, 6.97], [2.89, 0.68, 7.73], [1.15, 7.35, 7.36], [0.38, 6.16, 8.41], [0.99, 4.41, 8.35], [4.93, 2.71, 8.68], [1.23, 1.28, 9.14], [2.37, 8.1, 9.17], [4.01, 6.52, 9.68], [2.5, 4.86, 9.97], [3.74, 2.97, 10.2], [2.47, 1.55, 10.63], [0.99, 8.63, 10.95], [4.97, 7.0, 11.31], [1.25, 5.57, 11.74], [0.0, 3.69, 11.93], [1.51, 2.05, 12.25], [0.0, 0.4, 12.57], [3.73, 7.25, 12.75], [2.49, 5.82, 13.21], [3.47, 4.18, 13.53], [2.49, 2.53, 13.85], [3.73, 1.11, 14.31], [0.0, 7.95, 14.5], [1.51, 6.31, 14.82], [0.0, 4.66, 15.14], [1.24, 2.79, 15.32], [0.0, 1.37, 15.78], [3.47, 8.43, 16.1], [2.49, 6.79, 16.43], [3.73, 5.37, 16.88], [2.49, 3.49, 17.07], [3.99, 1.85, 17.39], [2.49, 0.2, 17.71], [1.24, 7.04, 17.9], [0.0, 5.62, 18.35], [0.98, 3.98, 18.68], [4.95, 2.33, 19.0], [1.19, 0.89, 19.41], [2.5, 7.78, 19.62], [3.98, 6.13, 19.94], [2.46, 4.5, 20.35], [3.64, 2.58, 20.44], [2.38, 1.15, 20.9], [1.05, 8.21, 21.27], [-0.0, 6.63, 21.53], [1.08, 5.07, 22.0], [4.7, 3.33, 22.29], [1.27, 1.66, 22.41], [4.89, 17.35, 22.76], [3.69, 6.68, 22.99], [2.65, 5.15, 22.91], [3.22, 3.73, 23.96], [2.06, 2.04, 24.13], [3.36, 0.62, 24.31], [0.12, 12.35, 7.22], [1.75, 11.01, 6.97], [0.4, 9.4, 7.73], [3.64, 16.06, 7.36], [2.86, 14.87, 8.41], [3.47, 13.13, 8.35], [2.45, 11.43, 8.68], [3.72, 10.0, 9.14], [4.85, 16.82, 9.17], [1.53, 15.23, 9.68], [0.01, 13.57, 9.97], [1.25, 11.69, 10.2], [4.96, 10.26, 10.63], [3.48, 17.34, 10.95], [2.48, 15.72, 11.31], [3.74, 14.28, 11.74], [2.49, 12.41, 11.93], [3.99, 10.76, 12.25], [2.49, 9.12, 12.57], [1.24, 15.96, 12.75], [0.0, 14.54, 13.21], [0.98, 12.89, 13.53], [0.0, 11.25, 13.85], [1.24, 9.82, 14.31], [2.49, 16.67, 14.5], [3.99, 15.02, 14.82], [2.49, 13.38, 15.14], [3.73, 11.5, 15.32], [2.49, 10.08, 15.78], [0.98, 17.15, 16.1], [0.0, 15.5, 16.43], [1.24, 14.08, 16.88], [0.0, 12.21, 17.07], [1.51, 10.56, 17.39], [0.0, 8.92, 17.71], [3.73, 15.76, 17.9], [2.49, 14.34, 18.35], [3.47, 12.69, 18.68], [2.51, 11.04, 19.0], [3.78, 9.64, 19.48], [4.97, 16.44, 19.64], [1.5, 14.8, 19.98], [4.97, 13.14, 20.3], [1.33, 11.31, 20.5], [0.1, 9.9, 20.96], [3.39, 16.96, 21.18], [2.47, 15.31, 21.62], [3.82, 13.97, 22.06], [2.75, 11.99, 22.14], [4.22, 10.35, 22.6], [2.63, 8.65, 22.82], [1.33, 15.64, 23.15], [0.1, 14.22, 23.58], [1.26, 12.64, 23.72], [0.39, 11.03, 24.23], [1.81, 9.69, 24.6], [3.32, 11.1, 43.41], [3.32, 5.37, 43.41], [3.11, 8.23, 43.22], [1.95, 3.87, 42.38], [4.08, 6.72, 42.42], [4.08, 9.74, 42.42], [0.36, 8.23, 41.98], [0.42, 5.54, 41.41], [0.42, 10.92, 41.41], [3.18, 6.69, 40.66], [3.18, 9.78, 40.66], [3.22, 3.88, 40.43], [1.75, 8.23, 39.74], [4.32, 11.1, 39.73], [4.32, 5.36, 39.73], [0.45, 3.87, 39.03], [0.43, 9.81, 38.71], [0.43, 6.65, 38.71], [3.21, 11.02, 38.05], [3.21, 5.45, 38.05], [3.19, 8.23, 37.75], [1.81, 3.88, 37.05], [4.3, 6.75, 37.05], [4.3, 9.72, 37.05], [0.42, 8.23, 36.34], [0.41, 5.45, 36.04], [0.41, 11.02, 36.04], [3.21, 6.66, 35.37], [3.21, 9.81, 35.37], [3.19, 3.88, 35.07], [1.81, 8.23, 34.36], [4.3, 11.11, 34.36], [4.3, 5.36, 34.36], [0.42, 3.88, 33.66], [0.41, 9.81, 33.36], [0.41, 6.66, 33.36], [3.21, 11.02, 32.69], [3.21, 5.45, 32.69], [3.19, 8.23, 32.39], [1.81, 3.88, 31.68], [4.3, 6.75, 31.68], [4.3, 9.72, 31.68], [0.42, 8.23, 30.97], [0.39, 5.45, 30.71], [0.37, 10.99, 30.59], [3.15, 6.64, 30.05], [3.12, 9.8, 30.08], [3.2, 3.82, 29.68], [1.71, 8.31, 29.02], [4.15, 11.03, 28.96], [4.26, 5.37, 29.05], [0.51, 3.95, 28.44], [0.06, 9.74, 27.8], [0.35, 6.75, 28.12], [2.79, 10.95, 27.51], [3.25, 5.43, 27.35], [2.95, 8.03, 27.1], [1.65, 12.61, 26.49], [4.39, 6.73, 26.38], [3.64, 9.68, 26.23], [4.68, 8.29, 25.29], [0.53, 5.53, 25.52], [4.57, 11.23, 25.37], [3.32, 2.38, 43.41], [3.32, 14.08, 43.41], [3.11, 16.95, 43.22], [1.95, 12.59, 42.38], [4.08, 15.44, 42.42], [4.08, 1.03, 42.42], [0.36, 16.95, 41.98], [0.42, 14.26, 41.41], [0.42, 2.21, 41.41], [3.18, 15.41, 40.66], [3.18, 1.06, 40.66], [3.22, 12.59, 40.43], [1.75, 16.95, 39.74], [4.32, 2.39, 39.73], [4.32, 14.08, 39.73], [0.45, 12.59, 39.03], [0.43, 1.1, 38.71], [0.43, 15.37, 38.71], [3.21, 2.3, 38.05], [3.21, 14.17, 38.05], [3.19, 16.95, 37.75], [1.81, 12.59, 37.05], [4.3, 15.47, 37.05], [4.3, 1.0, 37.05], [0.42, 16.95, 36.34], [0.41, 14.17, 36.04], [0.41, 2.3, 36.04], [3.21, 15.38, 35.37], [3.21, 1.09, 35.37], [3.19, 12.59, 35.07], [1.81, 16.95, 34.36], [4.3, 2.39, 34.36], [4.3, 14.07, 34.36], [0.42, 12.59, 33.66], [0.41, 1.09, 33.36], [0.41, 15.38, 33.36], [3.21, 2.3, 32.69], [3.21, 14.17, 32.69], [3.19, 16.95, 32.39], [1.81, 12.59, 31.68], [4.3, 15.47, 31.68], [4.3, 1.0, 31.68], [0.42, 16.95, 30.97], [0.38, 14.14, 30.67], [0.44, 2.28, 30.69], [3.19, 15.37, 30.01], [3.28, 1.07, 29.94], [3.11, 12.57, 29.71], [1.84, 16.93, 28.95], [4.39, 2.4, 28.97], [4.23, 14.02, 29.02], [0.26, 12.51, 28.25], [0.67, 1.23, 27.97], [0.47, 15.17, 27.96], [3.55, 2.42, 27.15], [3.15, 14.23, 27.31], [3.42, 17.07, 27.16], [1.77, 3.98, 26.54], [4.31, 15.56, 26.38], [4.7, 1.07, 26.21], [0.7, 16.82, 25.84], [4.43, 14.34, 24.88], [1.14, 2.19, 25.21]], "largest_force_eV_per_A": 0.039}, "run_times": ["structure search with the learned potential PET-MAD and D3 (238 atoms): 769 s on 16 vCPUs (AMD EPYC).", "r²SCAN+rVV10 potentials and edges of a bulk crystal in our DFT code, 2 runs (8 to 9 atoms): 4 to 5 s each on 16 vCPUs (AMD EPYC).", "HSE06 band edges of a bulk crystal in our DFT code, 2 runs (8 to 9 atoms): 9 to 10 s each on 16 vCPUs (AMD EPYC).", "r²SCAN+rVV10 relaxation of a slab in our DFT code, 5 runs (112 to 238 atoms): 226 to 3,167 s each on 16 vCPUs (Intel Xeon).", "r²SCAN+rVV10 single point of a slab in our DFT code, 5 runs (112 to 238 atoms): 56 to 788 s each on 16 vCPUs (AMD EPYC, Intel Xeon)."]}